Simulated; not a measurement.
{"series": "Wet etching by HF₂⁻, with 3 further water molecules: Si–Br, with H or SiH₃ on the centre", "what_changes": "the number of SiH₃ groups on the centre", "about": "These values are gathered from the members' own records, and the series may have further members that aren't given here. A pair of members is compared in the methods that have both. The methods disagree on it if two put it in opposite orders, each by more than any stated margin, and it's otherwise too close to tell if one is within that margin. Signs are counted likewise. A percentage is null where the mean size is within the margin. Agreement between methods doesn't show that they're right.", "quantities": [{"quantity": "the free-energy barrier at 25 °C, in kJ/mol, as the largest rise from the separate reactants, their complex or an intermediate", "methods_and_checks": ["Each cluster is a free molecule, whose name gives the bond that breaks after a dash, or as atoms 1 and 2 of its SMILES, and one step's rate isn't a film's etch rate. The functionals' values are def2-TZVPD single points by PySCF 2.15.1, in SMD water unless another continuum is named, on B3LYP-D4's structures, which a learned potential proposed, and with B3LYP-D4's vibrations. Any CCSD(T) is Psi4 1.11's DLPNO, with MP2's correction to the basis limit and ωB97M-V's solvation. The separate reactants are the cluster alone, and the etchant with its waters, each at 1 mol/L but for water, which is pure. Every method's barrier is along the path whose top is the lowest found by ωB97M-V, though it may start from a minimum beside that path, and every method's highest free energy is on that same path, which needn't be the lowest by the other methods. These calculations missed their check against measurements. ωB97M-V's barriers are 13 kJ/mol (17%) off on average for molecules in water, and order 49 of 53 clearly different pairs rightly, but its differences are about as far off as the measured ones are large. Against films' etch rates it's 27 kJ/mol (30%) off for Si, Ge and their compounds, and 44 (54%) too low for metals' oxides. It orders only 24 of 35 clear pairs of films rightly, and wrongly makes nitride faster than silica in dilute HF, and Ge slower than Si in H₂O₂."], "members": [{"member": "SiH₃–Br", "note": "Associative. Its record lists a doubt.", "ωB97M-V": 33.7, "PBE0-D3(BJ)": 33.7, "r²SCAN-D4": 30.4, "LC-ωPBE-D3(BJ)": 35.9, "CCSD(T)": 36.4, "ωB97M-V in C-PCM": 35.1}, {"member": "SiH₂(SiH₃)–Br", "note": "Associative. Its record lists a doubt.", "ωB97M-V": 35.6, "PBE0-D3(BJ)": 37.1, "r²SCAN-D4": 32.5, "LC-ωPBE-D3(BJ)": 38.5, "CCSD(T)": 39.5, "ωB97M-V in C-PCM": 38.4}, {"member": "Si(SiH₃)₃–Br", "note": "Associative. Its record lists a doubt.", "ωB97M-V": 26.2, "PBE0-D3(BJ)": 33.9, "r²SCAN-D4": 28.0, "LC-ωPBE-D3(BJ)": 35.0, "CCSD(T)": 37.0, "ωB97M-V in C-PCM": 25.3}], "agreement": {"margin": 4.0, "all methods": {"on_each_member's_sign": {"agree": 3, "disagree": 0}, "on_each_pair's_order": {"agree": 0, "disagree": 0, "too_close_to_tell": 3}}, "PBE0-D3(BJ) against ωB97M-V": {"on_each_member's_sign": {"agree": 3, "disagree": 0}, "on_each_pair's_order": {"agree": 0, "disagree": 0, "too_close_to_tell": 3}, "mean_difference": 3.07, "mean_absolute_difference_as_percent_of_the_mean_size": 9.6, "mean_absolute_difference_in_changes_between_members_as_percent_of_their_mean_size": 81.9}, "r²SCAN-D4 against ωB97M-V": {"on_each_member's_sign": {"agree": 3, "disagree": 0}, "on_each_pair's_order": {"agree": 1, "disagree": 0, "too_close_to_tell": 2}, "mean_difference": -1.53, "mean_absolute_difference_as_percent_of_the_mean_size": 8.6, "mean_absolute_difference_in_changes_between_members_as_percent_of_their_mean_size": 54.3}, "LC-ωPBE-D3(BJ) against ωB97M-V": {"on_each_member's_sign": {"agree": 3, "disagree": 0}, "on_each_pair's_order": {"agree": 0, "disagree": 0, "too_close_to_tell": 3}, "mean_difference": 4.63, "mean_absolute_difference_as_percent_of_the_mean_size": 14.6, "mean_absolute_difference_in_changes_between_members_as_percent_of_their_mean_size": 70.2}, "CCSD(T) against ωB97M-V": {"on_each_member's_sign": {"agree": 3, "disagree": 0}, "on_each_pair's_order": {"agree": 0, "disagree": 0, "too_close_to_tell": 3}, "mean_difference": 5.8, "mean_absolute_difference_as_percent_of_the_mean_size": 18.2, "mean_absolute_difference_in_changes_between_members_as_percent_of_their_mean_size": 86.2}, "ωB97M-V in C-PCM against ωB97M-V": {"on_each_member's_sign": {"agree": 3, "disagree": 0}, "on_each_pair's_order": {"agree": 2, "disagree": 0, "too_close_to_tell": 1}, "mean_difference": 1.1, "mean_absolute_difference_as_percent_of_the_mean_size": 5.3, "mean_absolute_difference_in_changes_between_members_as_percent_of_their_mean_size": 39.4}}}, {"quantity": "the path's highest free energy above the separate reactants at 25 °C, in kJ/mol", "methods_and_checks": ["Each cluster is a free molecule, whose name gives the bond that breaks after a dash, or as atoms 1 and 2 of its SMILES, and one step's rate isn't a film's etch rate. The functionals' values are def2-TZVPD single points by PySCF 2.15.1, in SMD water unless another continuum is named, on B3LYP-D4's structures, which a learned potential proposed, and with B3LYP-D4's vibrations. Any CCSD(T) is Psi4 1.11's DLPNO, with MP2's correction to the basis limit and ωB97M-V's solvation. The separate reactants are the cluster alone, and the etchant with its waters, each at 1 mol/L but for water, which is pure. Every method's barrier is along the path whose top is the lowest found by ωB97M-V, though it may start from a minimum beside that path, and every method's highest free energy is on that same path, which needn't be the lowest by the other methods. These calculations missed their check against measurements. ωB97M-V's barriers are 13 kJ/mol (17%) off on average for molecules in water, and order 49 of 53 clearly different pairs rightly, but its differences are about as far off as the measured ones are large. Against films' etch rates it's 27 kJ/mol (30%) off for Si, Ge and their compounds, and 44 (54%) too low for metals' oxides. It orders only 24 of 35 clear pairs of films rightly, and wrongly makes nitride faster than silica in dilute HF, and Ge slower than Si in H₂O₂."], "members": [{"member": "SiH₃–Br", "ωB97M-V": 33.7, "PBE0-D3(BJ)": 33.7, "r²SCAN-D4": 30.4, "LC-ωPBE-D3(BJ)": 35.9, "CCSD(T)": 36.4, "ωB97M-V in C-PCM": 35.1}, {"member": "SiH₂(SiH₃)–Br", "ωB97M-V": 35.6, "PBE0-D3(BJ)": 37.1, "r²SCAN-D4": 32.5, "LC-ωPBE-D3(BJ)": 38.5, "CCSD(T)": 39.5, "ωB97M-V in C-PCM": 38.4}, {"member": "Si(SiH₃)₃–Br", "ωB97M-V": 26.2, "PBE0-D3(BJ)": 33.9, "r²SCAN-D4": 28.0, "LC-ωPBE-D3(BJ)": 35.0, "CCSD(T)": 37.0, "ωB97M-V in C-PCM": 25.3}], "agreement": {"margin": 4.0, "all methods": {"on_each_member's_sign": {"agree": 3, "disagree": 0}, "on_each_pair's_order": {"agree": 0, "disagree": 0, "too_close_to_tell": 3}}, "PBE0-D3(BJ) against ωB97M-V": {"on_each_member's_sign": {"agree": 3, "disagree": 0}, "on_each_pair's_order": {"agree": 0, "disagree": 0, "too_close_to_tell": 3}, "mean_difference": 3.07, "mean_absolute_difference_as_percent_of_the_mean_size": 9.6, "mean_absolute_difference_in_changes_between_members_as_percent_of_their_mean_size": 81.9}, "r²SCAN-D4 against ωB97M-V": {"on_each_member's_sign": {"agree": 3, "disagree": 0}, "on_each_pair's_order": {"agree": 1, "disagree": 0, "too_close_to_tell": 2}, "mean_difference": -1.53, "mean_absolute_difference_as_percent_of_the_mean_size": 8.6, "mean_absolute_difference_in_changes_between_members_as_percent_of_their_mean_size": 54.3}, "LC-ωPBE-D3(BJ) against ωB97M-V": {"on_each_member's_sign": {"agree": 3, "disagree": 0}, "on_each_pair's_order": {"agree": 0, "disagree": 0, "too_close_to_tell": 3}, "mean_difference": 4.63, "mean_absolute_difference_as_percent_of_the_mean_size": 14.6, "mean_absolute_difference_in_changes_between_members_as_percent_of_their_mean_size": 70.2}, "CCSD(T) against ωB97M-V": {"on_each_member's_sign": {"agree": 3, "disagree": 0}, "on_each_pair's_order": {"agree": 0, "disagree": 0, "too_close_to_tell": 3}, "mean_difference": 5.8, "mean_absolute_difference_as_percent_of_the_mean_size": 18.2, "mean_absolute_difference_in_changes_between_members_as_percent_of_their_mean_size": 86.2}, "ωB97M-V in C-PCM against ωB97M-V": {"on_each_member's_sign": {"agree": 3, "disagree": 0}, "on_each_pair's_order": {"agree": 2, "disagree": 0, "too_close_to_tell": 1}, "mean_difference": 1.1, "mean_absolute_difference_as_percent_of_the_mean_size": 5.3, "mean_absolute_difference_in_changes_between_members_as_percent_of_their_mean_size": 39.4}}}]}